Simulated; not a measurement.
{"film": "amorphous In–Ga–Zn oxide (In:Ga:Zn = 1:1:2)", "defect": "one H in an oxygen vacancy", "series": "Single H atoms in oxygen vacancies in amorphous In–Ga–Zn oxide (In:Ga:Zn = 1:1:2), from site to site", "method": "Plane-wave PAW DFT in our DFT code, at the one k-point (¼, ¼, ¼) and at the film's own fixed lattice. r²SCAN found the structures, with the middle of a smooth cutoff at 330 eV in the searches and then at 540 eV. HSE06, DD-PBE0 and HISS are single points at those structures, at 510 eV. DD-PBE0 has 1/ε∞ = 0.28 of exact exchange, by the film's calculated ε∞, and HISS is a double range-separated hybrid. An even number of electrons was relaxed without spin, and then tested for a lower magnetic state in r²SCAN, but in the hybrids only at saddles with a narrow gap. \"HSE06, relaxed\" is no single point, but has each structure converged again in HSE06. At each charge DFT relaxed starting structures about the site, and for a full shell that stayed there a learned potential proposed more. The lowest form at the site was taken, which needn't be the lowest in the cell. Where hops were searched, it then settled, step by step, into any lower minimum that it reaches with its electrons kept, either over less than 0.2 eV or, if that minimum is no hop away, by a way no higher than its lowest hop. Values are for the settled form unless they say otherwise. Only forms with the H on metal were searched, and a hydroxyl beside trapped electrons may lie lower. Further electrons count as the defect's if a metal within 4.2 Å of the H has a good share of them, so their trap may be a new bond beside it. Some starts at −1 moved metals or an O by 1 to 3 Å to make room for one, and how fast such a form arises is unknown. The learned potential followed up only the first round of those starts, and only where that gave a new or lower form. A hop moves an O or H by over 1.5 Å to another site, or changes what an H is bonded to. It keeps any trapped electrons at every minimum and saddle on its way, and in r²SCAN has a barrier back of at least 0.15 eV. Its barrier is r²SCAN's highest saddle over the start, with no zero-point energy or correction for images. Where it has several, those within 0.1 eV of that one were tested too, and some lower ones, as where its prefactor is large. Its rate adds the waiting time over any of them that lengthens the wait by a quarter or more in some method. An untested one may still be the slowest. A rate is along that one way, and counts no time in any minimum but the start. A hop's end may fall further. A single hop may be undone, so these aren't the activation energies of diffusion. Climbing-image nudged elastic bands (NEBs) ran towards the likeliest neighbouring minima. A saddle was sought at each hump, and any that converged was relaxed down both sides, until saddles, or NEBs with no hump, joined the two ends, or a few rounds had run. The lowest hops found are given, with each sort of end in turn. Rates are from harmonic transition-state theory with quantum modes and no thermal expansion, times Skodje and Truhlar's tunnelling factor for a parabolic barrier. A prefactor is one saddle's rate divided by exp(−barrier/kT), so it includes the zero-point energy, which the barrier leaves out. Every method's rate has r²SCAN's prefactor, in which any other mode within 15 cm⁻¹ of zero counts as 15. The modes are the whole cell's, at the lower cutoff. Structures and charges are r²SCAN's. In, Ga and Zn count as bonded to O within 2.65, 2.35 and 2.5 Å, and to H within 2.45, 2.2 and 2.25. A bond to O is broken or made if it passes that by 0.15 Å on both sides. Coordinates are in Å from the O, the vacant site, the H or the middle of two H.", "film's_making": "The film is modelled by 8 cubic, periodic and stoichiometric cells of 162 atoms, with no surface and no hydrogen of their own. A learned potential cooled each from a melt, at 30 K/ps from 1,900 to 700 K, at no pressure. Most compositions were cooled more slowly, but those like this one then tend to crystallise. r²SCAN relaxed the cells to zero pressure, though a cube keeps a shear stress of about 1 GPa, and aged them: it put a vacancy (neutral, and +2) or a proton at each O, or a hydride beside each metal atom, relaxed, undid that and relaxed again, and kept any form that was over 0.04 eV lower with no O–O or metal–metal bond. A wider search can still find lower ones. A sputtered or ALD film isn't made so, and its structure may differ.", "known_errors": "At 34 sites r²SCAN's search was repeated with twice the effort and another seed. Of their 50 lowest barriers, 37 stayed within 0.05 eV. The rest moved by a median of 24%, and three several-fold, mostly as the defect began in another form. At the full cutoff and with opposite finite differences, 12 hops' r²SCAN prefactors moved by 0.08 of a decade (root mean square; 20%), but the harmonic approximation itself wasn't tested. Converged again in cells eight times as large, in r²SCAN at the lower cutoff, 61 barriers moved by 0.10 eV (root mean square; 12% of their mean), and most where the defect rearranges the film widely. Nine more had saddles whose filled level lay over r²SCAN's conduction edge or within 0.3 eV of it, and at least four of those ionised. Even with their electrons kept at the defect, the nine fell by 25% on average (17% in HSE06 at those structures), and two by over 75%. At the same structures, 31 r²SCAN barriers differed in VASP by 0.05 eV (root mean square; 6%). Against the RPA at the same structures, 36 barriers of defects with H were on average 12% lower in r²SCAN, and 7 to 8% in HSE06 and DD-PBE0, while HISS's scattered by 12%. For 24 of bare vacancies, the root mean square difference was 5% in HSE06 and DD-PBE0, 10% in r²SCAN and 14% in HISS.", "lab_check": "We found no measured barrier or rate that is known to be this defect's, so these values are unchecked. Models of films' anneals and transistors' drift that were built on like calculations have missed their tests against measurements.", "cell": {"atoms": "In18 Ga18 Zn36 O90", "side_Å": 12.79, "film's_density_g/cm³": 5.67}, "site": "cell 2, site 115 (InGaZn2), an O that was chosen at random, apart from its cell's others", "charges": [{"charge": "+1", "start": {"vacant_O_site_in_the_perfect_film": {"its_metals_(and_how_many_O_each_has)": "Ga at 1.92 Å (4 O), Zn at 1.94 Å (4 O), Zn at 2.03 Å (4 O), In at 2.20 Å (6 O)", "Bader_charge_e": -1.3, "electron's_potential_energy_over_the_mean_at_O_eV": -0.21}, "hydrogen_is": "H on metal", "hydrogen": [{"nearest_O_Å": 2.685, "its_metals": "Zn at 1.64 Å (3 O), Zn at 1.67 Å (3 O), In at 2.33 Å (5 O)", "Bader_charge_e": -0.44}]}, "search": "50 relaxations at neighbouring places, 40 NEBs and 59 saddles", "hops": [{"hop": "from H on metal to a hydroxyl", "saddles_on_the_way": 1, "H_moves_Å": [2.59], "film's_change": {"furthest_move": "O by 0.35 Å"}, "saddle": {"its_unstable_mode_moves_most": "H", "hydrogen": [{"nearest_O_Å": 1.452, "its_metals": "Zn at 1.80 Å (3 O), Zn at 1.93 Å (3 O)", "Bader_charge_e": 0.06}], "atoms_within_3.5_Å_of_the_moving_H_xyz": "H 0.00 0.00 0.00; O 0.58 -0.42 -1.26; Zn 0.26 0.53 1.71; Zn -1.72 0.86 0.18; Ga -0.95 -1.27 -1.86; O -0.96 2.22 -1.05; O -2.45 -0.49 -1.09; O 0.03 -2.49 1.42; O 2.02 -0.31 2.01; In 0.39 1.48 -2.55; Zn 2.14 -1.67 -1.37; O 1.05 2.42 1.58; Ga 1.98 -2.14 1.86; O 2.21 2.13 -1.63; O -0.80 -3.03 -1.51", "imaginary_wavenumber_cm⁻¹": 1218}, "end": {"hydrogen_is": "a hydroxyl", "hydrogen": [{"nearest_O_Å": 0.976, "next_O_Å": 2.37, "between_those_O_Å": 3.26, "nearest_O's_metals": "Ga at 1.91 Å (4 O), Zn at 2.05 Å (4 O), In at 2.44 Å (6 O)", "Bader_charge_e": 0.59}], "trapped_electrons": {"of_the_highest_filled_level": "Zn with 3 O has 17% (and gains 0.42 e), Zn with 3 O has 16% (and gains 0.48 e), In with 5 O has 6% (and gains 0.20 e)", "closest_of_those_metals": "Zn–Zn at 2.46 Å, against 3.12 in the perfect film"}}, "end_over_the_start_eV": {"r²SCAN": 0.22, "HSE06": 0.26, "DD-PBE0": 0.31, "HISS": 0.53, "HSE06, relaxed": 0.24}, "barrier_eV": {"r²SCAN": 1.17, "HSE06": 1.3, "DD-PBE0": 1.36, "HISS": 1.6, "HSE06, relaxed": 1.3}, "barrier's_range_across_methods": {"eV": 0.43, "percent_of_their_mean": 32}, "zero-point_change_eV": -0.11, "rates": {"100 °C": {"prefactor_THz": 520.0, "log10_of_the_rate_per_second": {"r²SCAN": -1.1, "HSE06": -2.8, "DD-PBE0": -3.7, "HISS": -6.9, "HSE06, relaxed": -2.8}, "range_in_decades": 5.8, "H's_rate_over_D's": 3.9}, "250 °C": {"prefactor_THz": 150.0, "log10_of_the_rate_per_second": {"r²SCAN": 2.9, "HSE06": 1.7, "DD-PBE0": 1.0, "HISS": -1.3, "HSE06, relaxed": 1.7}, "range_in_decades": 4.1, "H's_rate_over_D's": 2.3}, "400 °C": {"prefactor_THz": 92.0, "log10_of_the_rate_per_second": {"r²SCAN": 5.2, "HSE06": 4.2, "DD-PBE0": 3.8, "HISS": 2.0, "HSE06, relaxed": 4.3}, "range_in_decades": 3.2, "H's_rate_over_D's": 1.9}}}, {"hop": "from H on metal to a hydroxyl", "saddles_on_the_way": 1, "H_moves_Å": [2.74], "film's_change": {"furthest_move": "Zn by 0.72 Å", "move_over_0.5_Å": "1 Zn"}, "saddle": {"its_unstable_mode_moves_most": "H", "hydrogen": [{"nearest_O_Å": 1.527, "its_metals": "Zn at 1.65 Å (3 O), Zn at 1.76 Å (3 O)", "Bader_charge_e": -0.01}], "atoms_within_3.5_Å_of_the_moving_H_xyz": "H 0.00 0.00 0.00; O -0.42 0.81 -1.23; Zn -1.53 -0.63 0.05; Zn 0.64 -0.74 1.47; O 1.51 1.14 1.38; O 1.13 -1.81 -1.82; In 0.88 0.07 -2.82; Ga 0.11 2.16 2.15; O -2.01 -1.91 -1.29; In -0.62 2.87 -1.01; O -1.30 1.14 2.79; O -3.29 0.10 0.47; O 2.38 -1.63 1.66; O 2.66 0.82 -1.89; Ga -0.47 -2.60 -2.09", "imaginary_wavenumber_cm⁻¹": 1011}, "end": {"hydrogen_is": "a hydroxyl", "hydrogen": [{"nearest_O_Å": 0.986, "next_O_Å": 1.9, "between_those_O_Å": 2.86, "nearest_O's_metals": "In at 2.13 Å (5 O), In at 2.29 Å (6 O)", "Bader_charge_e": 0.59}], "trapped_electrons": {"of_the_highest_filled_level": "Zn with 2 O has 21% (and gains 0.55 e), Zn with 3 O has 16% (and gains 0.39 e), In with 5 O has 6% (and gains 0.21 e)", "closest_of_those_metals": "Zn–Zn at 2.45 Å, against 3.12 in the perfect film"}}, "end_over_the_start_eV": {"r²SCAN": -0.2, "HSE06": -0.26, "DD-PBE0": -0.23, "HISS": -0.09, "HSE06, relaxed": -0.28}, "barrier_eV": {"r²SCAN": 1.31, "HSE06": 1.44, "DD-PBE0": 1.5, "HISS": 1.73, "HSE06, relaxed": 1.44}, "barrier's_range_across_methods": {"eV": 0.42, "percent_of_their_mean": 28}, "zero-point_change_eV": -0.09, "rates": {"100 °C": {"prefactor_THz": 360.0, "log10_of_the_rate_per_second": {"r²SCAN": -3.2, "HSE06": -4.9, "DD-PBE0": -5.8, "HISS": -8.8, "HSE06, relaxed": -4.9}, "range_in_decades": 5.6, "H's_rate_over_D's": 2.7}, "250 °C": {"prefactor_THz": 150.0, "log10_of_the_rate_per_second": {"r²SCAN": 1.5, "HSE06": 0.3, "DD-PBE0": -0.3, "HISS": -2.5, "HSE06, relaxed": 0.3}, "range_in_decades": 4.0, "H's_rate_over_D's": 1.9}, "400 °C": {"prefactor_THz": 110.0, "log10_of_the_rate_per_second": {"r²SCAN": 4.2, "HSE06": 3.2, "DD-PBE0": 2.8, "HISS": 1.1, "HSE06, relaxed": 3.3}, "range_in_decades": 3.1, "H's_rate_over_D's": 1.7}}}, {"hop": "H moves among the metals", "saddles_on_the_way": 1, "H_moves_Å": [4.46], "film's_change": {"furthest_move": "O by 1.03 Å", "move_over_0.5_Å": "1 O and 1 Zn", "bonds_broken": "1 In–O"}, "saddle": {"its_unstable_mode_moves_most": "H", "hydrogen": [{"nearest_O_Å": 2.357, "its_metals": "Zn at 1.64 Å (3 O), Ga at 2.16 Å (4 O), In at 2.38 Å (5 O)", "Bader_charge_e": -0.45}], "atoms_within_3.5_Å_of_the_moving_H_xyz": "H 0.00 0.00 0.00; Zn -0.26 -1.23 -1.05; Ga 1.29 0.97 1.44; O -0.04 0.03 2.36; In -1.93 0.06 1.40; O 0.91 -0.24 -2.23; O -2.22 -1.13 -0.29; In 0.73 1.72 -1.71; O 0.82 2.42 0.35; O 2.70 -0.13 0.79; O -2.49 1.89 0.53; Zn 2.32 -1.74 1.60; Zn -2.81 -0.42 -2.04", "imaginary_wavenumber_cm⁻¹": 94}, "end": {"hydrogen_is": "H on metal", "hydrogen": [{"nearest_O_Å": 2.65, "its_metals": "In at 1.81 Å (4 O), Zn at 2.10 Å (4 O)", "Bader_charge_e": -0.43}]}, "end_over_the_start_eV": {"r²SCAN": 1.44, "HSE06": 1.56, "DD-PBE0": 1.6, "HISS": 1.78, "HSE06, relaxed": 1.56}, "barrier_eV": {"r²SCAN": 1.73, "HSE06": 1.83, "DD-PBE0": 1.85, "HISS": 1.97, "HSE06, relaxed": 1.83}, "barrier's_range_across_methods": {"eV": 0.24, "percent_of_their_mean": 13}, "zero-point_change_eV": -0.01, "rates": {"100 °C": {"prefactor_THz": 5.8, "log10_of_the_rate_per_second": {"r²SCAN": -10.6, "HSE06": -11.9, "DD-PBE0": -12.3, "HISS": -13.8, "HSE06, relaxed": -12.0}, "range_in_decades": 3.2, "H's_rate_over_D's": 1.3}, "250 °C": {"prefactor_THz": 5.3, "log10_of_the_rate_per_second": {"r²SCAN": -4.0, "HSE06": -4.9, "DD-PBE0": -5.1, "HISS": -6.2, "HSE06, relaxed": -4.9}, "range_in_decades": 2.3, "H's_rate_over_D's": 1.2}, "400 °C": {"prefactor_THz": 5.0, "log10_of_the_rate_per_second": {"r²SCAN": -0.3, "HSE06": -1.0, "DD-PBE0": -1.2, "HISS": -2.0, "HSE06, relaxed": -1.0}, "range_in_decades": 1.8, "H's_rate_over_D's": 1.2}}}], "notes": ["The search ended while the defect was still finding lower forms, so few of this one's hops were tried."]}], "note_on_the_runs": "A run of rough relaxations has up to four, with the time of all and the steps of the longest.", "run_times": ["rough r²SCAN relaxations of a search, in our DFT code, 9 runs (162 atoms): 236 to 537 s each on 8 vCPUs (AMD EPYC).", "rough r²SCAN bands, with their saddles and descents, in our DFT code, 40 runs (162 atoms): 129 to 1,715 s each on 8 vCPUs (AMD EPYC, AMD EPYC 9755, Intel Xeon).", "rough r²SCAN relaxations of a search, in our DFT code, 8 runs (162 atoms): 448 to 1,289 s each on 4 vCPUs (AMD EPYC, AMD EPYC 9755, Intel Xeon).", "r²SCAN saddle search and single point, in our DFT code, 3 runs (162 atoms): 291 to 396 s each on 8 vCPUs (AMD EPYC, AMD EPYC 9755).", "single points in HSE06, DD-PBE0, HISS, with the search for lower states, in our DFT code, 6 runs (162 atoms): 37 to 60 s each on one H100.", "HSE06 saddle search and single point, in our DFT code, 3 runs (162 atoms): 27 to 28 s each on one H100.", "r²SCAN relaxation and single point, in our DFT code, 3 runs (162 atoms): 166 to 257 s each on 8 vCPUs (AMD EPYC, AMD EPYC 9755, Intel Xeon).", "HSE06 relaxation and single point, in our DFT code, 3 runs (162 atoms): 23 to 34 s each on one H100.", "the whole cell's rough r²SCAN force constants, by finite differences, in our DFT code, 4 runs (162 atoms): 166 to 172 s each on one H100."]}